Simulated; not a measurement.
{"step": "Al(C2H5)2F* → Al(C2H5)2* + F*", "face": "RuAl(110)", "method": "r²SCAN+rVV10 single points in two plane-wave PAW programs, our DFT code and VASP 6.6.1 (at 600 eV, mostly on its GW or hard potentials, with real-space projectors and from a rough start in RPBE), on a saddle and the minima on its two sides, as rev-vdW-DF2 made them from a learned potential's path. They share the slab of 64 atoms, the k-mesh and the smearing. Both values are without spin, so that they can be compared. rev-vdW-DF2 found no moment at the saddle, though r²SCAN may have a lower, magnetic state. The minima needn't be the lowest states of the reactants and products, and a star marks what is adsorbed. This tests the programs, and says nothing of the functional's own error.", "bonded": {"before": "Al to 2 Al and 2 Ru; C to 1 Ru; H to 1 Ru; F to 1 Al", "top": "Al to 2 Al and 2 Ru; C to 1 Ru; F to 1 Al", "after": "Al to 2 Al and 2 Ru; C to 1 Ru; H to 1 Ru; F to 1 Al"}, "top_above_the_minimum_before_it_eV": {"our DFT code": 0.437, "VASP": 0.439, "difference": "0.002 eV, 0.5% of their mean size"}, "top_above_the_minimum_after_it_eV": {"our DFT code": 0.033, "VASP": 0.033, "difference": "0.000 eV, of values near zero"}, "run_times": ["r²SCAN+rVV10 single point on a slab in our DFT code, with a search for lower electronic states, 3 runs (80 atoms): 111 to 193 s each on 16 vCPUs (AMD EPYC, Intel Xeon)."]}